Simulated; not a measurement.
{"formula": "Cu2Cr3HfS8", "space_group": "Pmna", "property": "Bader charges", "method": {"name": "r²SCAN, with Bader's analysis of the density", "program": "our DFT code", "known_error": "In our tests on over 100 crystals, our DFT code's and VASP's mean charges of an element differed by 0.01 e in the median, and by about 0.3 e at most, in perchlorates, where our DFT code's match a calculation with all the electrons."}, "notes": ["Sites are numbered by element in the order of the structure's list, and are given only where an element's atoms differ by 0.05 e or more.", "A Bader charge is not an oxidation state: in a salt it's usually smaller, and in an alloy it also counts how the atoms share the space.", "Our own script averages the atoms' charges, and gives any maximum of the density on a bond between two like atoms of a non-metal or metalloid to those atoms.", "Electrons between the atoms, as in an electride, count as an atom's unless the density has a maximum there.", "The values leave out spin–orbit coupling.", "The remaining notes are on the crystal's structure and ground state.", "Without a U, r²SCAN can turn an insulating sulfide or selenide with moments into a metal, as r²SCAN did GaV₄S₈ in our tests, though most such metals had no gap in HSE06 either.", "r²SCAN can give a metal moments that are too large, or that the real one lacks, and can choose the wrong order."], "structure": {"cell": {"a": 7.101, "b": 7.036, "c": 9.983}, "sites": [["Cu", "4h", 0, 0.2369, 0.3737], ["Cr", "2a", 0, 0, 0], ["Cr", "4g", 0.25, 0.748, 0.25], ["Hf", "2d", 0, 0.5, 0], ["S", "4h", 0, 0.0215, 0.7603], ["S", "4h", 0, 0.488, 0.747], ["S", "8i", 0.2429, 0.2387, 0.9916]], "relaxed_in": "r²SCAN", "starting_structure": "a guess, made by putting other elements into another crystal's structure, and relaxing or resizing it with learned potentials"}, "values": {"mean_charges_e": {"Cu": 0.64, "Cr": 1.4, "Hf": 2.23, "S": -0.96}, "charges_of_unlike_sites_e": {"S1": -0.89, "S2": -1.0, "S3": -0.98}, "mean_basin_volumes_Å3": {"Cu": 13.5, "Cr": 9.6, "Hf": 12.0, "S": 22.7}}, "ground_state": {"method": "r²SCAN", "program": "our DFT code", "energy_above_hull_meV_per_atom": 0, "magnetic_order": "ferromagnetic"}, "notes_on_the_results": {"notes": ["The remaining notes are on the crystal's structure and ground state.", "The ground state's Fermi level lies about 0.4 eV below a gap of about 0.3 eV, with 2 holes between them for every 28 atoms."]}, "run_times": {"this_property": ["Our DFT code, r²SCAN single point with Bader charges (28 atoms, 192 k-points, spin-polarised): 2.0 min on 16 vCPUs (AMD EPYC)."]}}